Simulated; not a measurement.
{"formula": "Ba2Al6O11", "space_group": "Pnnm", "property": "surface energy and band edges", "of": {"face": "(0 0 1)", "terminations": ["Ba4Al2O6, with AlO4 at 1.38 Å beneath it as cut", "AlO4, with 2 Al at 0.15 Å beneath it as cut"]}, "method": {"name": "r²SCAN on a slab", "program": "dft"}, "notes": ["The cut breaks 12.5 Ba–O (2.71 to 3.28 Å) and 8.9 Al–O (1.76 to 1.92 Å) bonds per nm², for the two new faces together.", "The slab's two sides differ, so its energy and stress are their means, and any pair of numbers is in the order of the terminations.", "The slab is bare and stoichiometric. A learned potential (PET-OMat) chose its cut.", "The remaining notes are on the crystal's structure and ground state.", "The gap in r²SCAN is typically 20 to 30% too narrow, by our tests."], "caution": "Some of these results are doubtful; see the notes after them.", "values": {"mean_surface_energy_J_per_m2": null, "ionisation_energy_eV": null, "electron_affinity_eV": null}, "structure": {"cell": {"a": 4.923, "b": 22.766, "c": 8.483}, "sites": [["Ba", "4g", 0.0305, 0.1558, 0], ["Ba", "4g", 0.3936, 0.6386, 0], ["Al", "2a", 0, 0, 0], ["Al", "2c", 0, 0.5, 0], ["Al", "4e", 0, 0, 0.3327], ["Al", "8h", 0.011, 0.4274, 0.3194], ["Al", "8h", 0.1129, 0.2869, 0.2039], ["O", "4g", 0.0649, 0.2953, 0], ["O", "4g", 0.3274, 0.4579, 0], ["O", "4g", 0.3338, 0.0565, 0], ["O", "8h", 0.011, 0.3501, 0.3058], ["O", "8h", 0.0365, 0.7792, 0.2644], ["O", "8h", 0.1519, 0.9538, 0.1626], ["O", "8h", 0.1763, 0.5461, 0.1601]], "relaxed_in": "r²SCAN", "starting_structure": "a guess, made by putting other elements into another crystal's structure, and relaxing or resizing it with learned potentials", "slab": {"atoms": 228, "thickness_A": 25.5, "surface_cell": {"a": 4.92, "b": 22.77, "gamma": 90.0}}}, "ground_state": {"method": "r²SCAN", "program": "dft", "energy_above_hull_meV_per_atom": 0, "magnetic_order": "none"}, "notes_on_the_results": {"notes": ["As cut, the slab has an electric field inside, from a polar cut or from charge that passes between its sides, and it wasn't relaxed. Another termination of this face needn't have one. Such a field tilts a slab's levels, and makes its energy depend on its thickness. So its figures are unreliable, and none is given as a value."], "on_the_method": {"known_error": "None applies, since it gives no value."}}, "run_times": {"this_property": ["The learned potential PET-OMat, first guess at the structure, which DFT may not use (76 atoms): 13 s on 4 vCPUs (AMD EPYC).", "The learned potential PET-OMat, screening and relaxations of candidate slabs, 8 runs: from 7 s (at most 128 atoms) to 10 min (at most 200 atoms, 4 faces) on 16 vCPUs, summing to 30 min.", "r²SCAN single point, 23 runs: from 16 s (76 atoms, 15 k-points) to 20 min (228 atoms, 33 k-points, cell with vacuum) on 16 vCPUs, summing to 1.8 h.", "r²SCAN relaxation in a fixed cell, 4 runs (cell with vacuum): from 35 s (76 atoms, 8 k-points, 7 steps) to 3.6 min (228 atoms, 4 k-points, 8 steps) on 16 vCPUs (Intel Xeon), summing to 8.0 min.", "r²SCAN single point with band energies, 4 runs: from 16 s (76 atoms, 8 k-points, bands at 1 k-point) to 5.2 min (228 atoms, 5 k-points, bands at 14 k-points, cell with vacuum) on 16 vCPUs (Intel Xeon), summing to 9.6 min.", "HSE06 single point (76 atoms, 8 k-points): 50 s on 32 vCPUs (Intel Xeon).", "HSE06 single point, 2 runs (cell with vacuum): 2.6 min (76 atoms, 6 k-points) and 4.7 min (152 atoms, 3 k-points) on 16 vCPUs (Intel Xeon).", "Together these used 44 vCPU-hours.", "These runs were for 6 cuts of its faces together."]}}